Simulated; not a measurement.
{"series": "O replaced by 2 X (2.8 per nm², or 1/4 for each (1×1) cell of the unreconstructed face), on bare MgO(100)", "what_changes": "the halogen X", "about": "These values are gathered from the members' own records, and the series may have further members that aren't given here. A pair of members is compared in the methods that have both. The methods disagree on it if two put it in opposite orders, each by more than any stated margin, and it's otherwise too close to tell if one is within that margin. Signs are counted likewise. A percentage is null where the mean size is within the margin. Agreement between methods doesn't show that they're right.", "quantities": [{"quantity": "the mean energy of O(surface) + 2 HX(g) → 2 X(surface) + H₂O(g), in eV", "methods_and_checks": ["r²SCAN+rVV10, on the lowest structures that a search on learned potentials and DFT's relaxations found. A mean or a change counts from the starting surface. RPBE, rev-vdW-DF2 and HSE06 are single points on the r²SCAN+rVV10 structures and lattice, and of those only rev-vdW-DF2 has dispersion. The cell keeps the untreated lattice, so a modified layer can be strained. Energies have no zero-point, thermal or spin–orbit terms, and none is a barrier. These values haven't been checked against measurements."], "members": [{"member": "F", "note": "Back bonds broken in the cell, besides those of the atoms that were exchanged: 1. Added atoms that lie beneath a neighbour: 0. Atoms other than H, N, O, S and halogens that lie over 1.2 Å from the starting places that they best match: 1 Mg (up to 1.9 Å; 1 lifted by over 1.5 Å, and at most 1.9).", "r²SCAN+rVV10": -2.2, "RPBE": -1.83, "rev-vdW-DF2": -1.99, "HSE06": -2.02}, {"member": "Cl", "note": "Back bonds broken in the cell, besides those of the atoms that were exchanged: 2. Added atoms that lie beneath a neighbour: 0. Atoms other than H, N, O, S and halogens that lie over 1.2 Å from the starting places that they best match: 1 Mg (up to 5.6 Å; 1 lifted by over 1.5 Å, and at most 2.4). New bonds among the surface's own atoms: 1 Mg–O.", "r²SCAN+rVV10": -1.21, "RPBE": -0.68, "rev-vdW-DF2": -0.99, "HSE06": -1.06}, {"member": "Br", "note": "Back bonds broken in the cell, besides those of the atoms that were exchanged: 3. Added atoms that lie beneath a neighbour: 1. Atoms other than H, N, O, S and halogens that lie over 1.2 Å from the starting places that they best match: 2 Mg (up to 6.8 Å; 1 lifted by over 1.5 Å, and at most 2.4). New bonds among the surface's own atoms: 1 Mg–O.", "r²SCAN+rVV10": -1.06, "RPBE": -0.53, "rev-vdW-DF2": -0.84, "HSE06": -0.9}], "agreement": {"margin": 0.03, "all methods": {"on_each_member's_sign": {"agree": 3, "disagree": 0}, "on_each_pair's_order": {"agree": 3, "disagree": 0}}, "RPBE against r²SCAN+rVV10": {"on_each_member's_sign": {"agree": 3, "disagree": 0}, "on_each_pair's_order": {"agree": 3, "disagree": 0}, "mean_difference": 0.477, "mean_absolute_difference_as_percent_of_the_mean_size": 32.0, "mean_absolute_difference_in_changes_between_members_as_percent_of_their_mean_size": 14.0}, "rev-vdW-DF2 against r²SCAN+rVV10": {"on_each_member's_sign": {"agree": 3, "disagree": 0}, "on_each_pair's_order": {"agree": 3, "disagree": 0}, "mean_difference": 0.217, "mean_absolute_difference_as_percent_of_the_mean_size": 14.5, "mean_absolute_difference_in_changes_between_members_as_percent_of_their_mean_size": 0.9}, "HSE06 against r²SCAN+rVV10": {"on_each_member's_sign": {"agree": 3, "disagree": 0}, "on_each_pair's_order": {"agree": 3, "disagree": 0}, "mean_difference": 0.163, "mean_absolute_difference_as_percent_of_the_mean_size": 11.0, "mean_absolute_difference_in_changes_between_members_as_percent_of_their_mean_size": 2.6}}}, {"quantity": "the rise of the vacuum level over the slab's inside, in eV", "methods_and_checks": ["r²SCAN+rVV10, on the lowest structures that a search on learned potentials and DFT's relaxations found. A mean or a change counts from the starting surface. RPBE, rev-vdW-DF2 and HSE06 are single points on the r²SCAN+rVV10 structures and lattice, and of those only rev-vdW-DF2 has dispersion. The cell keeps the untreated lattice, so a modified layer can be strained. Energies have no zero-point, thermal or spin–orbit terms, and none is a barrier. These values haven't been checked against measurements. A rebuilt layer's shift of levels depends on the structure that its search ended in, which all the methods share. In 76 such layers a second search moved it by a mean 22% (0.24 eV) in r²SCAN+rVV10, and by up to 2 eV, with a change of sign. It moved 78 plain overlayers' shifts by a mean 4%, and seven of those by 0.05 to 0.5 eV."], "members": [{"member": "F", "r²SCAN+rVV10": 0.93, "RPBE": 0.91, "rev-vdW-DF2": 0.88, "HSE06": 0.98}, {"member": "Cl", "r²SCAN+rVV10": 2.34, "RPBE": 2.31, "rev-vdW-DF2": 2.23, "HSE06": 2.44}, {"member": "Br", "r²SCAN+rVV10": 2.33, "RPBE": 2.28, "rev-vdW-DF2": 2.19, "HSE06": 2.42}], "agreement": {"margin": 0.03, "all methods": {"on_each_member's_sign": {"agree": 3, "disagree": 0}, "on_each_pair's_order": {"agree": 2, "disagree": 0, "too_close_to_tell": 1}}, "RPBE against r²SCAN+rVV10": {"on_each_member's_sign": {"agree": 3, "disagree": 0}, "on_each_pair's_order": {"agree": 2, "disagree": 0, "too_close_to_tell": 1}, "mean_difference": -0.0333, "mean_absolute_difference_as_percent_of_the_mean_size": 1.8, "mean_absolute_difference_in_changes_between_members_as_percent_of_their_mean_size": 2.1}, "rev-vdW-DF2 against r²SCAN+rVV10": {"on_each_member's_sign": {"agree": 3, "disagree": 0}, "on_each_pair's_order": {"agree": 2, "disagree": 0, "too_close_to_tell": 1}, "mean_difference": -0.1, "mean_absolute_difference_as_percent_of_the_mean_size": 5.4, "mean_absolute_difference_in_changes_between_members_as_percent_of_their_mean_size": 6.4}, "HSE06 against r²SCAN+rVV10": {"on_each_member's_sign": {"agree": 3, "disagree": 0}, "on_each_pair's_order": {"agree": 2, "disagree": 0, "too_close_to_tell": 1}, "mean_difference": 0.08, "mean_absolute_difference_as_percent_of_the_mean_size": 4.3, "mean_absolute_difference_in_changes_between_members_as_percent_of_their_mean_size": 3.5}}}, {"quantity": "the energy to take off MgX₂(g), in eV", "methods_and_checks": ["r²SCAN+rVV10. Each value is one local removal from the lowest structure that a search found, with ligands from within 5 Å. What stays behind was only relaxed, so a value is an upper bound, and can jump by several eV between members with the atom that was within reach and how well its hole heals. All the methods share those structures, so their agreement doesn't make such a jump a trend in etching. None has been checked against a measurement. RPBE, rev-vdW-DF2 and HSE06 are single points on the r²SCAN+rVV10 structures and lattice, and of those only rev-vdW-DF2 has dispersion. The cell keeps the untreated lattice, so a modified layer can be strained. Energies have no zero-point, thermal or spin–orbit terms, and none is a barrier."], "members": [{"member": "F", "note": "Bonds cut: 4 Mg–F. It had 2 of its 2 ligands already.", "r²SCAN+rVV10": 5.33, "RPBE": 3.86, "rev-vdW-DF2": 4.71, "HSE06": 4.72}, {"member": "Cl", "note": "Bonds cut: 1 Mg–O and 3 Mg–Cl. It had 2 of its 2 ligands already.", "r²SCAN+rVV10": 2.57, "RPBE": 1.13, "rev-vdW-DF2": 2.18, "HSE06": 1.9}, {"member": "Br", "note": "Bonds cut: 1 Mg–O and 3 Mg–Br. It had 2 of its 2 ligands already.", "r²SCAN+rVV10": 2.67, "RPBE": 1.3, "rev-vdW-DF2": 2.3, "HSE06": 1.96}], "agreement": {"margin": 0.03, "all methods": {"on_each_member's_sign": {"agree": 3, "disagree": 0}, "on_each_pair's_order": {"agree": 3, "disagree": 0}}, "RPBE against r²SCAN+rVV10": {"on_each_member's_sign": {"agree": 3, "disagree": 0}, "on_each_pair's_order": {"agree": 3, "disagree": 0}, "mean_difference": -1.43, "mean_absolute_difference_as_percent_of_the_mean_size": 40.5, "mean_absolute_difference_in_changes_between_members_as_percent_of_their_mean_size": 3.6}, "rev-vdW-DF2 against r²SCAN+rVV10": {"on_each_member's_sign": {"agree": 3, "disagree": 0}, "on_each_pair's_order": {"agree": 3, "disagree": 0}, "mean_difference": -0.46, "mean_absolute_difference_as_percent_of_the_mean_size": 13.1, "mean_absolute_difference_in_changes_between_members_as_percent_of_their_mean_size": 9.1}, "HSE06 against r²SCAN+rVV10": {"on_each_member's_sign": {"agree": 3, "disagree": 0}, "on_each_pair's_order": {"agree": 3, "disagree": 0}, "mean_difference": -0.663, "mean_absolute_difference_as_percent_of_the_mean_size": 18.8, "mean_absolute_difference_in_changes_between_members_as_percent_of_their_mean_size": 3.6}}}]}